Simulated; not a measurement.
{"property": "segregation of a dopant, solute or vacancy to a planar fault", "host": "Pt", "host_structure": "fcc", "fault": "top of the slip by 1/6[1 1 -2] on (1 1 1)", "guest": "Ge on a site of Pt", "series": ["Guests on sites of Pt at the top of the slip by 1/6[1 1 -2] on (1 1 1) in fcc Pt"], "definition": "A segregation energy is that of the cell with the guest at a site, less that with it at the reference, 10.3 Å from the fault's middle. A negative one means that the fault binds the guest. The crystal has slipped by 0.88 of the vector, where its energy is highest, so a negative one lowers the barrier to slip.", "method": "r²SCAN, with plane waves and PAW, in a fixed periodic cell of 120 sites, in which the faults lie 23 Å apart and the guest 9.7 Å from its images. The learned potential PET-MAD, which knows no charge, relaxed 15 starts, with the guest or its neighbours pushed off each site. r²SCAN relaxed every atom, from each ideal site, keeping each start's symmetry, with each atomic plane's centre held sideways. The plane waves faded out smoothly about a cutoff of 570 eV, with Gaussian smearing of 0.2 eV, and energies are taken to zero width. It was relaxed on 4×4×1 k-points, and its energy is on 7×7×2. The DFT code's search for lower electronic states ran on each final structure, on the coarser mesh, and included magnetic ones. PBEsol and RPBE repeated the main sites as single points on r²SCAN's structures, at 330 and 330 eV. The structures were scaled by 0.994 for PBEsol and 1.013 for RPBE, which brings the pure host to that functional's own volume. There is no spin–orbit coupling, and no vibration or temperature. Neighbours are listed out to 3.40 Å, or to 1.22 times the nearest one's distance if that is more.", "known_errors": "These segregation energies haven't been checked against measurements. Wider or longer cells, or denser k-meshes, moved the energies of ten substitutional solutes in nonmagnetic elemental metals by 0.005 eV (5%) on average, and at most by 0.02. Larger cells weren't tried in compounds. A search with three times the starts and no symmetry changed one of 13 cases drawn at random, none of them an interstitial, by over 0.01 eV. That was Ni in TiN, by 0.06, which can leave its site in several directions. A metal's expansion is an estimate, corrected by the finer mesh's stress and a guessed stiffness, and can differ by 0.05 Å from its relaxed structure's.", "segregation_energy_on_the_site_nearest_the_fault's_middle_eV": {"r2SCAN": -0.069, "PBEsol": -0.089, "RPBE": -0.083}, "agreement": "The methods agree on the sign. They span 0.02, or 25% of their mean size.", "sites": [{"height_ang": -1.17, "segregation_energy_eV": {"r2SCAN": -0.069, "PBEsol": -0.089, "RPBE": -0.083}, "r2SCAN": {"without_the_guest": {"neighbours_ang": "8 Pt at 2.787, 3 Pt at 2.806, 1 Pt at 2.950", "bader_charge_e": -0.01}, "neighbours_ang": "1 Pt at 2.700, 1 Pt at 2.706, 2 Pt at 2.721, 1 Pt at 2.747, 1 Pt at 2.767, 1 Pt at 2.776, 2 Pt at 2.786, 1 Pt at 2.798, 1 Pt at 2.815, 1 Pt at 2.963", "move_off_the_site_ang": 0.03, "bader_charge_e": 0.81, "segregation_on_the_coarser_mesh_eV": -0.053}}, {"height_ang": -3.47, "segregation_energy_eV": {"r2SCAN": -0.039, "PBEsol": -0.052, "RPBE": -0.046}, "r2SCAN": {"without_the_guest": {"neighbours_ang": "3 Pt at 2.782, 6 Pt at 2.787, 3 Pt at 2.806", "bader_charge_e": 0.01}, "neighbours_ang": "1 Pt at 2.722, 1 Pt at 2.728, 2 Pt at 2.742, 1 Pt at 2.747, 3 Pt at 2.770, 1 Pt at 2.776, 1 Pt at 2.792, 1 Pt at 2.797, 1 Pt at 2.806", "move_off_the_site_ang": 0.08, "bader_charge_e": 0.83, "segregation_on_the_coarser_mesh_eV": -0.029}}, {"height_ang": -5.74, "segregation_energy_eV": {"r2SCAN": -0.007}, "r2SCAN": {"without_the_guest": {"neighbours_ang": "6 Pt at 2.784, 6 Pt at 2.787", "bader_charge_e": 0.0}, "neighbours_ang": "2 Pt at 2.735, 1 Pt at 2.738, 3 Pt at 2.754, 5 Pt at 2.761, 1 Pt at 2.765", "move_off_the_site_ang": 0.01, "bader_charge_e": 0.84, "segregation_on_the_coarser_mesh_eV": -0.01}}, {"height_ang": -8.01, "segregation_energy_eV": {"r2SCAN": 0.001}, "r2SCAN": {"without_the_guest": {"neighbours_ang": "12 Pt at 2.786", "bader_charge_e": 0.0}, "neighbours_ang": "4 Pt at 2.747, 2 Pt at 2.752, 4 Pt at 2.759, 2 Pt at 2.766", "move_off_the_site_ang": 0.01, "bader_charge_e": 0.83, "segregation_on_the_coarser_mesh_eV": -0.006}}, {"height_ang": -10.29, "role": "the reference", "stands_at_eV": 0.0, "r2SCAN": {"without_the_guest": {"neighbours_ang": "12 Pt at 2.787", "bader_charge_e": 0.0}, "neighbours_ang": "4 Pt at 2.750, 2 Pt at 2.753, 6 Pt at 2.761", "move_off_the_site_ang": 0.0, "bader_charge_e": 0.83}}], "change_in_the_fault's_energy_for_each_percent_of_those_sites_mJ_per_m2": {"about": "It's an estimate for dilute guests spread at random, with no segregation. One part sums the energies on the 6 atomic planes of Pt nearest the fault, and is uncertain by about 0.7, from the reference alone. The other is from the fault's own stress, as each per cent changes the lattice by −0.015%, taken as alike along all axes.", "r2SCAN": -6.1, "its_parts": {"from_the_sites": -5.5, "from_the_lattice": -0.6}}, "relaxation_volume_at_the_reference_from_the_cell's_pressure_r2SCAN_ang3": -0.7, "clean_fault_r2SCAN": {"energy_mJ_per_m2": 338, "expansion_along_the_normal_ang": 0.09, "volume_for_each_site_ang3": 15.37}, "perfect_crystal_r2SCAN": {"space_group": "Fm-3m (225)", "unstrained_cell_to_which_the_indices_refer": {"a_ang": 3.942, "b_ang": 3.942, "c_ang": 3.942, "alpha": 90.0, "beta": 90.0, "gamma": 90.0}, "bulk_modulus_at_fixed_shape_and_sites_GPa": 271}, "structures_r2SCAN": {"about": "The atoms are those nearest the guest, in Å from it, with z along the fault's normal.", "cell_ang": [[8.361, -4.827, 0.0], [0.0, 9.655, 0.0], [-0.167, 1.513, 22.847]], "at_a_height_of_-1.17_ang": ["Ge 0.000 0.000 0.000", "Pt 1.228 -0.889 2.234", "Pt -0.149 1.501 2.246", "Pt -1.333 -2.372 -0.024", "Pt -2.722 0.017 -0.021", "Pt 1.381 2.374 -0.019", "Pt 2.767 -0.006 -0.024", "Pt 0.010 1.591 -2.275", "Pt 1.390 -0.800 -2.275", "Pt -1.368 -0.799 -2.295", "Pt -1.406 2.419 -0.032", "Pt 1.403 -2.439 -0.039", "Pt -1.586 -0.926 2.325", "Pt 2.643 1.517 2.309", "Pt -2.794 1.618 -2.330", "Pt 2.818 1.619 -2.318", "Pt 0.011 -3.242 -2.331", "Pt -2.943 1.506 2.311", "Pt -0.158 -3.316 2.309", "Pt -0.148 -0.096 4.583", "Pt 1.247 3.939 2.306", "Pt 4.040 -0.904 2.305", "Pt -1.534 3.914 2.309", "Pt -4.151 -2.405 -0.028", "Pt 2.631 -3.297 2.304", "Pt 0.001 4.813 -0.034", "Pt -4.153 -0.797 -2.328", "Pt 4.177 -2.419 -0.036", "Pt -2.759 -3.211 -2.328", "Pt -1.380 0.805 -4.570"], "at_the_reference": ["Ge 0.000 0.000 0.000", "Pt -0.001 1.589 -2.242", "Pt 1.378 -0.798 -2.243", "Pt -1.379 -0.797 -2.243", "Pt 1.377 0.793 2.247", "Pt -1.379 0.792 2.248", "Pt -0.001 -1.594 2.246", "Pt 1.380 2.390 0.004", "Pt 2.760 -0.002 0.002", "Pt -1.381 2.389 0.004", "Pt -2.761 -0.003 0.003", "Pt 1.380 -2.394 0.002", "Pt -1.382 -2.394 0.002", "Pt 2.805 1.619 -2.275", "Pt -2.806 1.619 -2.275", "Pt -0.001 -3.243 -2.275", "Pt 0.000 3.239 2.280", "Pt 2.806 -1.622 2.279", "Pt -2.807 -1.623 2.279", "Pt 1.394 0.804 -4.530", "Pt -0.001 -1.612 -4.529", "Pt -1.395 0.804 -4.529", "Pt -0.001 1.608 4.532", "Pt 1.393 -0.807 4.531", "Pt -1.394 -0.808 4.531", "Pt -1.399 4.003 -2.270", "Pt 4.167 -0.794 -2.270", "Pt 2.768 3.212 2.274", "Pt 2.769 -3.215 -2.270", "Pt -4.167 0.791 2.274"]}, "run_times": ["r²SCAN relaxation of the perfect crystal, in the DFT code (1 atoms): 16 s on 8 vCPUs (AMD EPYC).", "r²SCAN single points of the perfect crystal, in the DFT code (10 atoms): 279 s on 8 vCPUs (AMD EPYC).", "r²SCAN relaxations and single points along a slip, in the DFT code, 2 runs (10 atoms): 552 to 7,448 s each on 16 vCPUs (Intel Xeon, Intel Xeon 6975P-C).", "a search of a guest's sites and forms on the learned potential PET-MAD (120 atoms): 47 s on 16 vCPUs (Intel Xeon).", "r²SCAN runs of the wide cell without a guest, in the DFT code, 2 runs (120 atoms): 338 to 2,115 s each on 16 vCPUs (Intel Xeon, Intel Xeon 6975P-C).", "r²SCAN relaxation and single point of a guest at one site, in the DFT code, 5 runs (120 atoms): 1,771 to 2,951 s each on 32 vCPUs (AMD EPYC, AMD EPYC 9755, Intel Xeon).", "PBEsol search for the perfect crystal's volume, in the DFT code (1 atoms): 5 s on 8 vCPUs (AMD EPYC).", "PBEsol single points on r²SCAN's structures, in the DFT code, 3 runs (120 atoms): 828 to 1,246 s each on 16 vCPUs (Intel Xeon, Intel Xeon 6975P-C).", "RPBE search for the perfect crystal's volume, in the DFT code (1 atoms): 5 s on 8 vCPUs (AMD EPYC).", "RPBE single points on r²SCAN's structures, in the DFT code, 3 runs (120 atoms): 858 to 1,480 s each on 16 vCPUs (AMD EPYC 9755, Intel Xeon, Intel Xeon Platinum 8488C)."]}